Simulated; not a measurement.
{"subject": "Segregation of Cl to the Σ5 (310)[001] symmetric tilt boundary of Cu (fcc)", "series": ["Guests at the Σ5 (310)[001] symmetric tilt boundary of Cu (fcc), in which the guest changes", "Cl at the grain boundaries of Cu (fcc), in which the boundary changes", "Cl at the Σ5 (310)[001] symmetric tilt boundary of fcc metals, in which the host changes"], "method": "Plane-wave PAW r²SCAN, at a cutoff of 450 eV, with no spin–orbit coupling, zero-point energy or entropy. The periodic cell has 160 sites and one guest for every 0.81 nm² of the boundary, 9.1 Å from its images. Its size is fixed, and its second boundary, whose atoms are held, is 11.6 Å away. The learned potential PET-MAD proposed forms at the boundary from 54 starts. r²SCAN relaxed 6 of those forms, mostly the likeliest to be lowest. The perfect crystal, in a cell of 108 sites, was searched likewise. The starts had the guest both on sites and in holes, and an atom that it replaces goes to the perfect crystal. A guest beside a vacancy wasn't tried, and a large one may lie lower there. Relaxations ran to 0.015 eV/Å, looser than the program's default, on 4 k-points with a Gaussian smearing of 0.25 eV. Each energy is a single point on 32 k-points, at a smearing of 0.15 eV, with a search for lower electronic states, extrapolated to no smearing. In those the program solves a few k-points and interpolates to the rest, which isn't its default, and the search's trials take a coarser mesh. The other cells' meshes are about as dense. The other methods are such single points on r²SCAN's lowest structures, scaled to their own volume of Cu: PBEsol (390 eV, lengths × 0.9964) and RPBE (390 eV, lengths × 1.0269). Neighbours are an element's atoms up to 1.25 times as far as its nearest. A segregation energy is a form's energy less that of the guest's lowest form in the perfect crystal, so a negative one means that the boundary binds it. Whether the guest would dissolve or precipitate isn't tested.", "known_errors": "In our tests on 14 cases in metals, twice the area moved the lowest segregation energy by 0.04 eV on average (6% of the mean size, and at most 0.20 eV), and the change in the work of separation by 0.05 eV on average (5% of the mean size, and at most 0.39 eV). Harder searches on other potentials found a form over 0.05 eV lower, in the bulk or at the boundary, in none of 40 random cases, and on the faces in 1 of 40.", "lab_check": "This sort missed its lab check, of segregation energies in metals. Differences between guests' enthalpies in one metal were off by 0.43 eV, or 139% of their measured size. The median of three of our higher-energy boundaries stood for a polycrystal. Ours is the lowest site's energy at 0 K, while a measurement is made hot, and averages over many sites.", "clean_boundary": {"method": "r²SCAN", "crystal": "fcc", "sigma": 5, "disorientation_deg": 36.87, "energy_J_m2": 0.972, "excess_volume_A": 0.33, "work_of_separation_J_m2": 2.82, "roomiest_hole_radius_A": 2.03, "roomiest_hole_radius_in_the_bulk_A": 1.79, "repeat_in_coincidence_cells": 1, "found_by": "A search of 1,189 trials on interatomic potentials, ranked by the learned PET-MAD, varied the grains' slide, the boundary's number of atoms and its repeat, at the crystal's composition. r²SCAN relaxed the lowest candidates, and this is the lowest of those that ended soundly, or the simplest that ties with it."}, "in_the_perfect_crystal": [{"form": "in place of Cu", "r²SCAN": {"site_without_the_guest": {"neighbours": "12 Cu at a mean 2.53 Å", "Voronoi_volume_A3": 11.4}, "guest_to_neighbours_A": {"Cu": [2.61, 2.61, 2.61, 2.61, 2.61, 2.61, 2.61, 2.61, 2.61, 2.61, 2.61, 2.62]}, "guest_Voronoi_volume_A3": 12.6, "largest_move_of_the_host_A": 0.09, "guest_Bader_charge_e": -0.61}}], "at_the_boundary": [{"form": "in place of Cu, 1.1 Å from the plane", "such_places_per_nm2": 9.89, "r²SCAN": {"site_without_the_guest": {"neighbours": "10 Cu at a mean 2.49 Å", "Voronoi_volume_A3": 11.9}, "guest_off_that_site_A": 0.39, "guest_to_neighbours_A": {"Cu": [2.23, 2.32, 2.51, 2.55, 2.65, 2.72]}, "guest_Voronoi_volume_A3": 14.0, "largest_move_of_the_host_A": 0.34, "guest_Bader_charge_e": -0.62, "segregation_energy_eV": -1.25}}, {"form": "in place of Cu, on the plane (the roomiest site)", "such_places_per_nm2": 4.95, "r²SCAN": {"site_without_the_guest": {"neighbours": "14 Cu at a mean 2.75 Å", "Voronoi_volume_A3": 14.1}, "guest_off_that_site_A": 0.51, "guest_to_neighbours_A": {"Cu": [2.45, 2.46, 2.47, 2.47, 2.85, 2.86, 2.95, 2.96]}, "guest_Voronoi_volume_A3": 15.4, "largest_move_of_the_host_A": 0.1, "guest_Bader_charge_e": -0.55, "segregation_energy_eV": -1.03}}, {"form": "near a site of Cu, whose atom it has pushed into a hole, 0.9 Å from the plane", "such_places_per_nm2": 9.89, "r²SCAN": {"site_without_the_guest": {"neighbours": "10 Cu at a mean 2.49 Å", "Voronoi_volume_A3": 11.9}, "guest_off_that_site_A": 0.87, "guest_to_neighbours_A": {"Cu": [2.32, 2.32, 2.32, 2.35, 2.52, 2.65]}, "guest_Voronoi_volume_A3": 13.6, "largest_move_of_the_host_but_for_the_pushed_atom_A": 0.55, "guest_Bader_charge_e": -0.61, "segregation_energy_eV": -0.91}}, {"form": "in place of Cu, on the plane (the tightest site)", "such_places_per_nm2": 4.95, "r²SCAN": {"site_without_the_guest": {"neighbours": "10 Cu at a mean 2.47 Å", "Voronoi_volume_A3": 11.4}, "guest_to_neighbours_A": {"Cu": [2.5, 2.51, 2.51, 2.51, 2.51, 2.53, 2.63, 2.64, 2.81, 2.82]}, "guest_Voronoi_volume_A3": 13.3, "largest_move_of_the_host_A": 0.28, "guest_Bader_charge_e": -0.64, "segregation_energy_eV": -0.88}}, {"form": "in place of Cu, 1.5 Å from the plane", "such_places_per_nm2": 9.89, "r²SCAN": {"site_without_the_guest": {"neighbours": "12 Cu at a mean 2.56 Å", "Voronoi_volume_A3": 11.8}, "guest_off_that_site_A": 0.76, "guest_to_neighbours_A": {"Cu": [2.28, 2.3, 2.42, 2.47, 2.59]}, "guest_Voronoi_volume_A3": 14.1, "largest_move_of_the_host_A": 0.43, "guest_Bader_charge_e": -0.6, "segregation_energy_eV": -0.63}}, {"form": "in place of Cu, 1.6 Å from the plane", "such_places_per_nm2": 9.89, "r²SCAN": {"site_without_the_guest": {"neighbours": "11 Cu at a mean 2.54 Å", "Voronoi_volume_A3": 12.2}, "guest_off_that_site_A": 0.35, "guest_to_neighbours_A": {"Cu": [2.32, 2.32, 2.53, 2.53, 2.71, 2.78, 2.79, 2.81, 2.86, 2.86]}, "guest_Voronoi_volume_A3": 13.8, "largest_move_of_the_host_A": 0.37, "guest_Bader_charge_e": -0.59, "segregation_energy_eV": -0.62}}], "lowest_form": {"segregation_energy_eV": {"r²SCAN": -1.25, "PBEsol": -1.1, "RPBE": -1.06}, "agreement": "The methods agree on the sign. In r²SCAN, PBEsol and RPBE the boundary binds the guest. They span 0.19 eV, or 15% of the largest."}, "cohesion": {"method": "The cell is parted at the weakest cut that was found for the clean boundary (others may be as weak) by 13 Å of vacuum, with a dipole correction, and relaxed. The change in the work of separation is the guest's energy on the faces less that in its lowest form at the boundary (Rice and Wang's measure), so a positive one strengthens it and a negative one embrittles it. This is ideal brittle parting, with no plasticity, and it matters only as far as the guest gathers there. r²SCAN relaxed 4 of the potential's forms on the faces.", "lab_check": "This sort passed its lab check, of the sign of a guest's effect on cohesion in metals. Most of those measurements are loose, and the size of the change is unchecked.", "with_the_guest_in_its_lowest_form_on_or_just_under_either_face": {"form": "added, 1.6 Å beyond the outermost plane of a face", "r²SCAN": {"guest_to_neighbours_A": {"Cu": [2.34, 2.34, 2.4]}, "largest_move_of_the_host_A": 0.15, "guest_Bader_charge_e": -0.58, "change_in_work_function_eV": 0.25, "segregation_energy_eV": -4.24}, "change_in_work_of_separation_eV_per_guest": {"r²SCAN": -2.99, "PBEsol": -2.9, "RPBE": -2.74}, "at_this_coverage": {"r²SCAN": {"J_m2": -0.59, "percent_of_the_clean_work": -21.0}}, "agreement": "The methods agree on the sign. In r²SCAN, PBEsol and RPBE it lowers the work of separation of the boundary. They span 0.25 eV, or 8% of the largest."}, "with_the_guest_left_where_that_cut_finds_it": {"form": "1.3 Å beyond the outermost plane of a face, with one Cu site left empty on the other face", "r²SCAN": {"site_without_the_guest": {"neighbours": "6 Cu at a mean 2.46 Å"}, "guest_to_neighbours_A": {"Cu": [2.28, 2.51, 2.51, 2.8]}, "largest_move_of_the_host_A": 0.1, "guest_Bader_charge_e": -0.58, "change_in_work_function_eV": 0.18, "segregation_energy_eV": -3.91}, "change_in_work_of_separation_eV_per_guest": {"r²SCAN": -2.66, "PBEsol": -2.58, "RPBE": -2.44}, "at_this_coverage": {"r²SCAN": {"J_m2": -0.53, "percent_of_the_clean_work": -18.7}}, "agreement": "The methods agree on the sign. In r²SCAN, PBEsol and RPBE it lowers the work of this parting, which isn't the easiest. They span 0.22 eV, or 8% of the largest."}}, "structure": {"about": "The lowest form at the boundary, relaxed in r²SCAN, in Å, from the guest outwards. The boundary is normal to z.", "cell": [[7.151, 5.654, 0.0], [-7.151, 5.654, 0.0], [0.0, 0.0, 23.268]], "atoms": "Cl 0.00 0.00 0.00; Cu 0.05 0.44 2.19; Cu 0.05 -1.99 -1.19; Cu -1.75 -0.15 -1.79; Cu 1.83 -0.15 -1.77; Cu -1.88 -1.36 1.28; Cu 1.98 -1.37 1.27; Cu 0.04 1.59 -2.33; Cu -1.74 2.20 -0.59; Cu 1.83 2.20 -0.58; Cu 0.04 2.81 1.04; Cu 0.05 -3.11 1.03; Cu 0.04 -0.75 -3.43; Cu -3.50 0.37 -0.13; Cu 3.58 0.37 -0.13; Cu 0.05 -1.87 3.13; Cu -1.72 2.12 2.61; Cu 1.82 2.12 2.61; Cu 0.05 3.82 -1.14; Cu -1.75 -3.59 -0.53; Cu 1.84 -3.59 -0.53; Cu -3.47 -1.85 -1.07; Cu -1.73 -0.21 3.74; Cu -1.75 -2.45 -2.84; Cu 3.56 -1.85 -1.07; Cu -3.52 0.36 2.18; Cu 1.83 -0.21 3.74; Cu 1.84 -2.45 -2.84; Cu 3.61 0.37 2.19; Cu -3.49 2.55 1.03; Cu -1.74 0.97 -4.00; Cu -3.52 1.55 -2.28; Cu 1.82 0.96 -3.99; Cu 3.58 2.55 1.03; Cu 3.61 1.55 -2.28; Cu 0.05 1.53 4.34; Cu -1.76 3.23 -2.84; Cu 1.84 3.23 -2.84; Cu 0.05 -4.16 -2.29; Cu -1.74 -3.59 2.60; Cu 1.84 -3.59 2.60; Cu -3.53 -0.75 -3.39; Cu 0.04 3.78 3.21; Cu 3.61 -0.75 -3.39; Cu -3.54 -1.88 3.15; Cu 3.63 -1.88 3.15; Cu 0.04 2.67 -4.56; Cu 0.04 -5.31 -0.13; Cu 0.04 -3.02 -4.54; Cu -5.24 -1.18 0.98; Cu 0.05 -0.76 5.43; Cu 5.33 -1.17 1.00; Cu -1.75 -1.32 -5.10; Cu -5.29 -0.21 -1.69; Cu 1.83 -1.32 -5.10; Cu 5.38 -0.21 -1.69; Cu 0.04 0.39 -5.68; Cu -1.74 -2.45 4.86; Cu 1.83 -2.45 4.86; Cu 0.04 -5.35 2.17; Cu -3.53 1.53 4.33; Cu 3.62 1.53 4.33; Cu 0.04 4.91 -3.40; Cu 0.05 -4.13 4.32; Cu -1.75 3.21 4.89; Cu 1.84 3.21 4.88; Cu -1.74 0.94 6.01; Cu -3.54 2.65 -4.55; Cu 1.83 0.94 6.01; Cu 3.62 2.65 -4.54; Cu -5.32 -0.21 3.75; Cu -3.53 -0.75 5.43; Cu 3.62 -0.75 5.43; Cu 5.41 -0.21 3.75; Cu -3.53 0.38 -5.66; Cu -5.31 0.94 -3.97; Cu 3.62 0.38 -5.66; Cu 5.40 0.94 -3.97; Cu -1.75 2.09 -6.25; Cu 1.83 2.09 -6.25; Cu 0.04 -1.88 -6.80; Cu 0.04 2.64 6.57; Cu 0.04 -3.01 6.57; Cu 0.04 4.90 5.45; Cu -1.75 -3.58 -6.24; Cu 1.83 -3.58 -6.24; Cu -1.74 -1.32 7.12; Cu 1.83 -1.32 7.12; Cu -5.31 -1.31 -5.10; Cu 5.40 -1.31 -5.10; Cu -1.75 -0.20 -7.34; Cu 1.83 -0.20 -7.34; Cu 0.04 0.38 7.69; Cu 0.04 -5.27 -5.66; Cu 0.04 3.78 -6.80; Cu -3.53 -1.88 -6.80; Cu -3.53 2.64 6.57; Cu 3.61 -1.88 -6.80; Cu 3.62 2.65 6.58; Cu -5.32 0.95 6.01; Cu 0.04 1.54 -7.93; Cu 5.41 0.95 6.01; Cu -3.53 0.38 7.69; Cu 3.62 0.38 7.69; Cu -1.75 2.08 8.27; Cu 1.83 2.08 8.27; Cu -3.54 1.54 -7.92; Cu 3.62 1.54 -7.92; Cu 0.04 -4.12 -7.92; Cu -5.32 -1.32 7.13; Cu 0.04 -1.88 8.83; Cu -1.74 -2.46 -8.52; Cu 5.40 -1.32 7.13; Cu 1.83 -2.46 -8.53; Cu -5.32 -0.20 -7.34; Cu 0.04 -0.75 -9.06; Cu 5.40 -0.20 -7.34; Cu -1.74 -3.57 8.27; Cu 1.83 -3.57 8.27; Cu -1.75 3.20 -8.53; Cu 1.83 3.20 -8.53; Cu 0.04 -5.27 7.69; Cu -1.74 -0.21 9.36; Cu 1.83 -0.20 9.36; Cu 0.04 3.77 8.83; Cu -1.75 0.97 -9.47; Cu -3.53 -1.88 8.83; Cu 1.83 0.97 -9.47; Cu 3.61 -1.88 8.83; Cu -3.53 -0.75 -9.06; Cu 3.62 -0.75 -9.06; Cu 0.04 1.54 9.95; Cu 0.04 4.90 -9.06; Cu -3.53 1.54 9.95; Cu 3.62 1.54 9.95; Cu 0.04 -4.12 9.95; Cu -5.32 -0.20 9.37; Cu 5.41 -0.20 9.37; Cu -1.75 -1.26 -10.62; Cu 1.83 -1.26 -10.62; Cu -5.32 0.97 -9.47; Cu 0.04 2.55 -10.62; Cu 5.40 0.97 -9.47; Cu -1.74 -2.46 10.55; Cu 1.83 -2.45 10.55; Cu 0.04 -3.10 -10.62; Cu 0.04 -0.75 11.08; Cu -1.75 3.20 10.55; Cu 1.83 3.20 10.55; Cu -3.53 2.56 -10.62; Cu 3.62 2.55 -10.62; Cu -3.53 -0.75 11.08; Cu -1.75 0.97 11.50; Cu 3.62 -0.75 11.08; Cu 1.83 0.97 11.50; Cu -5.32 -1.26 -10.62; Cu 5.40 -1.26 -10.62; Cu 0.04 4.90 11.08; Cu -5.32 0.97 11.50; Cu 5.40 0.97 11.50"}, "run_times": ["relaxations with the learned potential PET-MAD, which propose the guest's sites, 3 runs (108 to 160 atoms): 149 to 498 s each on 16 vCPUs (AMD EPYC).", "r²SCAN relaxation, 13 runs (108 to 161 atoms): 95 to 455 s each on 8 vCPUs (AMD EPYC).", "r²SCAN single point, with a search for lower electronic states, in the DFT code (108 atoms): 354 s on 16 vCPUs (AMD EPYC).", "r²SCAN single point, with a search for lower electronic states, in the DFT code, 6 runs (108 to 161 atoms): 31 to 88 s each on one H200.", "PBEsol stresses of the perfect crystal, for its lattice, in the DFT code (1 atoms): 4 s on 16 vCPUs (AMD EPYC).", "PBEsol single point, with a search for lower electronic states, in the DFT code, 2 runs (108 atoms): 428 to 451 s each on 8 vCPUs (AMD EPYC).", "RPBE stresses of the perfect crystal, for its lattice, in the DFT code (1 atoms): 5 s on 16 vCPUs (AMD EPYC).", "RPBE single point, with a search for lower electronic states, in the DFT code, 2 runs (108 atoms): 426 to 662 s each on 8 vCPUs (AMD EPYC).", "r²SCAN single point, with a search for lower electronic states, in the DFT code, 5 runs (160 to 161 atoms): 57 to 77 s each on one H100.", "PBEsol single point, with a search for lower electronic states, in the DFT code, 3 runs (160 atoms): 29 to 39 s each on one H100.", "RPBE single point, with a search for lower electronic states, in the DFT code, 3 runs (160 atoms): 29 to 35 s each on one H100.", "r²SCAN relaxation (160 atoms): 147 s on 16 vCPUs (AMD EPYC).", "r²SCAN relaxation, 3 runs (160 to 161 atoms): 12 to 17 s each on one H200.", "r²SCAN relaxation, 2 runs (160 to 161 atoms): 14 to 17 s each on one H100.", "PBEsol single point, with a search for lower electronic states, in the DFT code, 2 runs (160 to 161 atoms): 32 to 35 s each on one H200.", "RPBE single point, with a search for lower electronic states, in the DFT code, 2 runs (160 to 161 atoms): 34 s each on one H200."]}